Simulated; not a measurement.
{"film": "amorphous In–Ti oxide (In:Ti = 5:1)", "defect": "one H in an oxygen vacancy", "series": "Single H atoms in oxygen vacancies in amorphous In–Ti oxide (In:Ti = 5:1), from site to site", "method": "Plane-wave PAW DFT in our DFT code, at the one k-point (¼, ¼, ¼) and at the film's own fixed lattice. r²SCAN found the structures, with the middle of a smooth cutoff at 330 eV in the searches and then at 540 eV. HSE06, DD-PBE0 and HISS are single points at those structures, at 510 eV. DD-PBE0 has 1/ε∞ = 0.24 of exact exchange, by the film's calculated ε∞, and HISS is a double range-separated hybrid. An even number of electrons was relaxed without spin, and then tested for a lower magnetic state in r²SCAN, but in the hybrids' single points only at saddles with a narrow gap, and where Ti has about a fifth or more of r²SCAN's highest filled level. \"HSE06, relaxed\" is no single point, but has each structure converged again in HSE06. At each charge DFT relaxed starting structures about the site, and for a full shell that stayed there a learned potential proposed more. The lowest form at the site was taken, which needn't be the lowest in the cell. Where hops were searched, it then settled, step by step, into any lower minimum that it reaches with its electrons kept, either over less than 0.2 eV or, if that minimum is no hop away, by a way no higher than its lowest hop. Values are for the settled form unless they say otherwise. No search was made for single electrons on one or two Ti ions, which r²SCAN may not hold. Only forms with the H on metal were searched, and a hydroxyl beside trapped electrons may lie lower, as one did by 1.1 eV in r²SCAN in a cell of amorphous SnO₂. Further electrons count as the defect's if a metal within 4.2 Å of the H has a good share of them, so their trap may be a new bond beside it. Some starts at −1 moved metals, an O or the H by 1 to 3 Å to make room for one, and how fast such a form arises is unknown. The learned potential followed up only the first round of those starts, and only where that gave a new or lower form. A hop moves an O or H by over 1.5 Å to another site, or changes what an H is bonded to. It keeps any trapped electrons at every minimum and saddle on its way, and in r²SCAN has a barrier back of at least 0.15 eV. Its barrier is r²SCAN's highest saddle over the start, with no zero-point energy or correction for images. Where it has several, those within 0.1 eV of that one were tested too, and some lower ones, as where its prefactor is large. Its rate adds the waiting time over any of them that lengthens the wait by a quarter or more in some method. An untested one may still be the slowest. A rate is along that one way, and counts no time in any minimum but the start. A hop's end may fall further. A single hop may be undone, so these aren't the activation energies of diffusion. Climbing-image nudged elastic bands (NEBs) ran towards the likeliest neighbouring minima. A saddle was sought at each hump, and any that converged was relaxed down both sides, until saddles, or NEBs with no hump, joined the two ends, or a few rounds had run. The lowest hops found are given, with each sort of end in turn. Rates are from harmonic transition-state theory with quantum modes and no thermal expansion, times Skodje and Truhlar's tunnelling factor for a parabolic barrier. A prefactor is one saddle's rate divided by exp(−barrier/kT), so it includes the zero-point energy, which the barrier leaves out. Every method's rate has r²SCAN's prefactor, in which any other mode within 15 cm⁻¹ of zero counts as 15. The modes are the whole cell's, at the lower cutoff. Structures and charges are r²SCAN's. A metal counts as bonded to O and to H within 2.65 and 2.45 Å for In and 2.55 and 2.3 Å for Ti. A bond to O is broken or made if it passes that by 0.15 Å on both sides. Coordinates are in Å from the O, the vacant site, the H or the middle of two H.", "film's_making": "The film is modelled by 6 cubic and periodic cells of 155 atoms, with no surface and no hydrogen of their own. They're fully oxidised (In at +3, Ti at +4), so no cation dopes them, and they have no carriers. A learned potential cooled each from a melt, at 30 K/ps from 1,900 to 700 K, at no pressure. Its cations began mixed at random, and cells so small can't show whether they would separate. 1 more of this film's cells was dropped for beginning to crystallise. r²SCAN relaxed the cells to zero pressure, though a cube keeps a shear stress, mostly of 1 to 2 GPa, and aged them: it put a vacancy (neutral, and +2) or a proton at each O, or a hydride beside each metal atom, relaxed, undid that and relaxed again, and kept forms that were over 0.04 eV lower with no O–O or metal–metal bond. A wider search can still find lower ones. A sputtered or ALD film isn't made so, and its structure may differ.", "known_errors": "A random sample of defects was repeated, across some tens of amorphous oxides of In or Sn with various other cations. At the same structures, 55 r²SCAN barriers differed in VASP by 0.04 eV (root mean square; 5% of their mean). Against the RPA at the same structures, 227 barriers differed by 14% of their mean in r²SCAN, 8% in HSE06, 7% in DD-PBE0 and 18% in HISS (root mean squares). On average r²SCAN's were 7% lower, and HISS's 7% higher. The following tests are of the same methods in amorphous In–Ga–Zn oxides, and not in this film. At 34 sites r²SCAN's search was repeated with twice the effort and another seed. Of their 50 lowest barriers, 37 stayed within 0.05 eV. The rest moved by a median of 24%, and three several-fold, mostly as the defect began in another form. At the full cutoff and with opposite finite differences, 12 hops' r²SCAN prefactors moved by 0.08 of a decade (root mean square; 20%), but the harmonic approximation itself wasn't tested. Converged again in cells eight times as large, in r²SCAN at the lower cutoff, 61 barriers moved by 0.10 eV (root mean square; 12% of their mean), and most where the defect rearranges the film widely. Nine more had saddles whose filled level lay over r²SCAN's conduction edge or within 0.3 eV of it, and at least four of those ionised. Even with their electrons kept at the defect, the nine fell by 25% on average (17% in HSE06 at those structures), and two by over 75%.", "lab_check": "Nothing that this method gives for defects in this film has been checked against measurements. Against six measured amorphous oxides with Sn or Mg, HSE06's gaps were on average 31% too narrow, and HISS's and DD-PBE0's 12 and 15% off (root mean squares). What follows is of the same method in oxides of In, Ga and Zn alone. We found no measured barrier or rate that is known to be this defect's, so these values are unchecked. Models of films' anneals and transistors' drift that were built on like calculations have missed their tests against measurements.", "cell": {"atoms": "In50 Ti10 O95", "side_Å": 12.55, "film's_density_g/cm³": 6.37}, "site": "cell 3, site 118 (InTi2), an O that was chosen at random, apart from its cell's others", "charges": [{"charge": "+1", "start": {"vacant_O_site_in_the_perfect_film": {"its_metals_(and_how_many_O_each_has)": "Ti at 1.88 Å (6 O), Ti at 2.03 Å (6 O), In at 2.35 Å (6 O)", "Bader_charge_e": -1.24, "electron's_potential_energy_over_the_mean_at_O_eV": -0.04}, "hydrogen_is": "H on metal", "hydrogen": [{"nearest_O_Å": 2.374, "its_metals": "Ti at 1.86 Å (5 O), Ti at 1.99 Å (5 O)", "Bader_charge_e": -0.56}]}, "search": "36 relaxations at neighbouring places, 19 NEBs and 30 saddles", "ionising": "It can give electrons to the conduction band, as it becomes a hydroxyl. In r²SCAN the lowest such way found has its top 1.64 eV over the start. That is only an upper bound, and has no rate, since the band lies well over its true edge at this k-point.", "hops": [{"hop": "H moves among the metals", "saddles_on_the_way": 1, "H_moves_Å": [2.78], "film's_change": {"furthest_move": "O by 2.61 Å", "move_over_0.5_Å": "4 O", "bonds_broken": "1 In–O", "bonds_made": "3 In–O"}, "saddle": {"its_unstable_mode_moves_most": "O", "hydrogen": [{"nearest_O_Å": 2.328, "its_metals": "In at 1.87 Å (5 O), Ti at 1.90 Å (5 O)", "Bader_charge_e": -0.48}], "moving_O's_metals": "Ti at 1.73 Å (5 O), Ti at 1.83 Å (5 O)", "atoms_within_3.5_Å_of_the_moving_O_xyz": "O 0.00 0.00 0.00; Ti 1.53 -0.33 0.73; Ti -1.36 0.49 -1.12; H -0.23 2.02 -1.14; O -1.56 -1.45 -1.26; O -2.15 1.42 0.19; O 1.77 -1.85 -0.73; O 1.52 1.00 2.01; O 1.51 -1.79 1.84; O -1.66 0.00 2.60; O -0.67 0.52 -3.00; O 3.20 0.12 -0.07; In -0.39 1.60 2.94", "imaginary_wavenumber_cm⁻¹": 116}, "end": {"hydrogen_is": "H on metal", "hydrogen": [{"nearest_O_Å": 2.403, "its_metals": "Ti at 1.93 Å (5 O), In at 2.33 Å (6 O)", "Bader_charge_e": -0.53}]}, "end_over_the_start_eV": {"r²SCAN": -0.4, "HSE06": -0.41, "DD-PBE0": -0.41, "HISS": -0.37, "HSE06, relaxed": -0.43}, "barrier_eV": {"r²SCAN": 0.47, "HSE06": 0.25, "DD-PBE0": 0.27, "HISS": 0.18, "HSE06, relaxed": 0.24}, "barrier's_range_across_methods": {"eV": 0.3, "percent_of_their_mean": 106}, "repeats": [{"method": "r²SCAN in VASP 6.6.1, with its usual PAW potentials (In_d, Ti_sv, O and H), at 600 eV and at the same k-point and structures. Where a filled level lies within 0.5 eV of the conduction edge, the lower of a singlet and a triplet is taken. A charged cell's PBEsol start warns of BRMIX, as it begins from neutral atoms.", "barrier_eV": 0.58}], "zero-point_change_eV": 0.04, "rates": {"100 °C": {"prefactor_THz": 4.2, "log10_of_the_rate_per_second": {"r²SCAN": 6.2, "HSE06": 9.2, "DD-PBE0": 9.0, "HISS": 10.3, "HSE06, relaxed": 9.4}, "range_in_decades": 4.0, "H's_rate_over_D's": 1.0}, "250 °C": {"prefactor_THz": 5.8, "log10_of_the_rate_per_second": {"r²SCAN": 8.2, "HSE06": 10.3, "DD-PBE0": 10.2, "HISS": 11.1, "HSE06, relaxed": 10.4}, "range_in_decades": 2.9, "H's_rate_over_D's": 1.0}, "400 °C": {"prefactor_THz": 6.8, "log10_of_the_rate_per_second": {"r²SCAN": 9.3, "HSE06": 10.9, "DD-PBE0": 10.8, "HISS": 11.5, "HSE06, relaxed": 11.0}, "range_in_decades": 2.2, "H's_rate_over_D's": 1.0}}}, {"hop": "H moves among the metals", "saddles_on_the_way": 1, "H_moves_Å": [2.67], "film's_change": {"furthest_move": "O by 2.40 Å", "move_over_0.5_Å": "6 O and 1 In", "bonds_broken": "4 In–O", "bonds_made": "2 In–O"}, "saddle": {"its_unstable_mode_moves_most": "O", "hydrogen": [{"nearest_O_Å": 2.396, "its_metals": "In at 1.76 Å (5 O)", "Bader_charge_e": -0.4}], "moving_O's_metals": "Ti at 1.74 Å (5 O), Ti at 1.85 Å (5 O)", "atoms_within_3.5_Å_of_the_moving_O_xyz": "O 0.00 0.00 0.00; Ti 1.54 -0.38 0.71; Ti -1.33 0.29 -1.25; O -1.63 1.86 -0.40; O -1.48 -1.63 -1.25; H 1.45 2.02 -0.79; O 1.74 -1.96 -0.69; O 1.58 0.91 2.04; O -1.54 -0.12 2.41; O -0.43 0.41 -2.86; O 1.49 -1.84 1.85; In 0.24 3.19 -0.30; O 3.24 0.02 -0.07; In -0.34 1.49 2.93", "imaginary_wavenumber_cm⁻¹": 90}, "end": {"hydrogen_is": "H on metal", "hydrogen": [{"nearest_O_Å": 2.22, "its_metals": "In at 1.76 Å (5 O), In at 1.99 Å (5 O)", "Bader_charge_e": -0.38}]}, "end_over_the_start_eV": {"r²SCAN": 0.82, "HSE06": 0.81, "DD-PBE0": 0.82, "HISS": 0.92, "HSE06, relaxed": 0.78}, "barrier_eV": {"r²SCAN": 1.18, "HSE06": 0.99, "DD-PBE0": 1.01, "HISS": 0.96, "HSE06, relaxed": 0.99}, "barrier's_range_across_methods": {"eV": 0.22, "percent_of_their_mean": 22}, "zero-point_change_eV": 0.02, "rates": {"100 °C": {"prefactor_THz": 34.0, "log10_of_the_rate_per_second": {"r²SCAN": -2.4, "HSE06": 0.1, "DD-PBE0": -0.1, "HISS": 0.6, "HSE06, relaxed": 0.1}, "range_in_decades": 3.0, "H's_rate_over_D's": 1.1}, "250 °C": {"prefactor_THz": 43.0, "log10_of_the_rate_per_second": {"r²SCAN": 2.3, "HSE06": 4.1, "DD-PBE0": 3.9, "HISS": 4.4, "HSE06, relaxed": 4.1}, "range_in_decades": 2.1, "H's_rate_over_D's": 1.0}, "400 °C": {"prefactor_THz": 48.0, "log10_of_the_rate_per_second": {"r²SCAN": 4.8, "HSE06": 6.3, "DD-PBE0": 6.1, "HISS": 6.5, "HSE06, relaxed": 6.2}, "range_in_decades": 1.7, "H's_rate_over_D's": 1.0}}, "notes": ["In HISS there is little or no barrier back, so the end wouldn't last."]}, {"hop": "from H on metal to a hydroxyl", "saddles_on_the_way": 1, "H_moves_Å": [2.93], "film's_change": {"furthest_move": "O by 0.93 Å", "move_over_0.5_Å": "4 O and 1 In", "bonds_broken": "3 In–O", "bonds_made": "2 In–O"}, "saddle": {"its_unstable_mode_moves_most": "H", "hydrogen": [{"nearest_O_Å": 1.519, "its_metals": "In at 1.72 Å (4 O)", "Bader_charge_e": -0.01}], "atoms_within_3.5_Å_of_the_moving_H_xyz": "H 0.00 0.00 0.00; O 0.66 0.37 -1.32; In 0.49 0.12 1.64; O -2.02 1.47 0.53; In 0.31 -1.27 -2.50; O -0.50 -2.65 -1.07; O 2.67 0.00 1.22; Ti 0.61 1.96 -2.36; O -2.31 -1.59 1.50; In 3.10 -0.15 -0.82; Ti -1.80 -2.83 0.26; O 1.19 3.02 -0.94; O 0.94 -1.90 2.72; O 1.45 2.20 2.24", "imaginary_wavenumber_cm⁻¹": 811}, "end": {"hydrogen_is": "a hydroxyl", "hydrogen": [{"nearest_O_Å": 0.982, "next_O_Å": 2.15, "between_those_O_Å": 2.76, "nearest_O's_metals": "Ti at 2.07 Å (5 O), In at 2.09 Å (6 O)", "Bader_charge_e": 0.54}], "trapped_electrons": {"of_the_highest_filled_level": "In with 4 O has 28% (and gains 0.90 e)"}}, "end_over_the_start_eV": {"r²SCAN": 0.95, "HSE06": 0.96, "DD-PBE0": 0.98, "HISS": 1.29, "HSE06, relaxed": 0.9}, "barrier_eV": {"r²SCAN": 1.74, "HSE06": 1.72, "DD-PBE0": 1.74, "HISS": 1.91}, "barrier's_range_across_methods": {"eV": 0.19, "percent_of_their_mean": 11}, "zero-point_change_eV": -0.06, "rates": {"100 °C": {"prefactor_THz": 390.0, "log10_of_the_rate_per_second": {"r²SCAN": -8.9, "HSE06": -8.7, "DD-PBE0": -8.9, "HISS": -11.2}, "range_in_decades": 2.6, "H's_rate_over_D's": 2.0}, "250 °C": {"prefactor_THz": 260.0, "log10_of_the_rate_per_second": {"r²SCAN": -2.3, "HSE06": -2.2, "DD-PBE0": -2.3, "HISS": -4.0}, "range_in_decades": 1.8, "H's_rate_over_D's": 1.6}, "400 °C": {"prefactor_THz": 220.0, "log10_of_the_rate_per_second": {"r²SCAN": 1.3, "HSE06": 1.4, "DD-PBE0": 1.3, "HISS": 0.0}, "range_in_decades": 1.4, "H's_rate_over_D's": 1.5}}, "notes": ["At the saddle, relaxing in HSE06 led to another structure, with a move of 0.6 Å, so that has no value.", "At the end, in r²SCAN, the highest filled level lies over the conduction edge or within 0.3 eV of it, so in a larger cell the band may take its electrons."]}]}], "note_on_the_runs": "A run of rough relaxations has up to four, with the time of all and the steps of the longest.", "run_times": ["rough r²SCAN relaxations of a search, in our DFT code, 9 runs (155 atoms): 516 to 1,092 s each on 4 vCPUs (AMD EPYC, Intel Xeon).", "rough r²SCAN bands, with their saddles and descents, in our DFT code, 19 runs (155 atoms): 333 to 8,245 s each on 4 vCPUs (AMD EPYC, Intel Xeon).", "r²SCAN saddle search and single point, in our DFT code, 4 runs (155 atoms): 225 to 526 s each on 8 vCPUs (AMD EPYC, Intel Xeon).", "single points in HSE06, DD-PBE0, HISS, with the search for lower states, in our DFT code, 6 runs (155 atoms): 48 to 128 s each on one H100.", "HSE06 saddle search and single point, in our DFT code, 3 runs (155 atoms): 32 to 74 s each on one H100.", "r²SCAN relaxation and single point, in our DFT code, 3 runs (155 atoms): 191 to 662 s each on 8 vCPUs (AMD EPYC, Intel Xeon).", "HSE06 relaxation and single point, in our DFT code, 3 runs (155 atoms): 22 to 35 s each on one H100.", "the whole cell's rough r²SCAN force constants, by finite differences, in our DFT code, 4 runs (155 atoms): 156 to 191 s each on one H100."]}